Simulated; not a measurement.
{"material": "P6₃mc CdSe(10-10) on I4/mmm La₂O₂Te(101)", "family": "junctions of semiconductors and insulators", "design": {"substrate": "La2O2Te", "film": "CdSe", "fit": 1}, "method": "One abrupt interface between two stoichiometric slabs in vacuum, at 0 K, with the film strained to the substrate. Indices are on the axes of each space group's standard setting. Each crystal was relaxed beforehand in r²SCAN+rVV10 in VASP. The learned potential PET-MAD ranked its faces and endings, and with D3 chose the arrangement, and but for magnetic metals and some other magnets set the film's thinning and inner displacements and each slab's far face, which DFT holds as they are. r²SCAN+rVV10 in our DFT code (PAW, 480 eV, dipole correction) relaxed up to 6 Å on each side of the interface, and the same atoms of each slab alone, for up to three pairs of endings. The values are those of the pair with the highest work of separation less the cost of its two cuts, which is the potential's less what the bare slabs gain in DFT. Band edges are those of the unstrained bulk crystals in HSE06, plus any spin–orbit shift from r²SCAN in VASP, lined up by the atoms' potentials in each slab's middle, and followed to the interface along any field there.", "check_against_measurements": {"summary": "The valence offsets were compared with published measurements on 103 pairs, whatever face was measured, and the conduction offsets on 40, many of them derived from measured gaps. They were 0.91 and 0.93 eV off (root mean square). Half of the valence offsets were within 0.38 eV, but 19 missed by over 1 eV, and the worst by 3.9 eV. Sorted afterwards, those with a face that is said to be made neutral by a partly filled plane, or with a warning of a field, did no better than predicting no change, and those with a gap of over 6 eV were about 1.2 eV off. The work and the dipole are unchecked. About a fifth of the library was added after this comparison: most of its magnets, ordered alloys and semimetals, every crystal of over 24 atoms, and those with Pr, Nd or a noble gas.", "properties": {"valence offset": {"bar": "missed, with a mean error in a change of 0.92 eV, against a bar of 0.35 and 1.76 for predicting no change", "least_change_taken_as_resolved": "0.95 eV"}, "conduction offset": {"bar": "missed, with a mean error in a change of 0.70 eV, against a bar of 0.35 and 1.42 for predicting no change", "least_change_taken_as_resolved": "0.95 eV"}}}, "known_limit": "Our DFT code often warns that a k-mesh, which is shifted off Γ, lacks the crystal's symmetry. For 107 bulk crystals with that warning, the HSE06 gaps were within 0.1 eV of VASP's. Its effect on the slabs is untested.", "warnings": ["Nothing tests how far the two crystals would react in time, or whether this interface could be grown. Other faces, endings or oxygen contents can give very different values."], "substrate": {"formula": "La2O2Te", "space_group": "I4/mmm", "lattice_lengths_A": [4.113, 4.113, 13.07], "face": "(101)", "cells_in_the_ending": 1, "outer_planes_before_relaxing": "La, O at 0.4 Å, Te at 1.3 Å, O at 2.3 Å", "on_the_relaxed_bare_face": "each element's outermost atom lies at a depth of 0.0 Å for La, 0.1 Å for O and 1.1 Å for Te", "hse06_gap_eV": 2.62, "r2scan_rvv10_gap_without_spin_orbit_coupling_eV": 2.46, "spin_orbit_coupling_included": true, "bare_ionisation_energy_eV": 2.99, "bare_electron_affinity_eV": 0.37}, "film": {"formula": "CdSe", "space_group": "P6_3mc", "lattice_lengths_A": [4.328, 4.328, 7.049], "face": "(10-10)", "cells_in_the_ending": 1, "outer_planes_before_relaxing": "CdSe, CdSe at 1.2 Å", "on_the_relaxed_bare_face": "each element's outermost atom lies at a depth of 0.0 Å for Se and 1.0 Å for Cd", "note": "The lattice lengths are the unstrained crystal's, and the bare levels the strained film's.", "hse06_gap_eV": 1.46, "r2scan_rvv10_gap_without_spin_orbit_coupling_eV": 1.08, "spin_orbit_coupling_included": true, "bare_ionisation_energy_eV": 6.19, "bare_electron_affinity_eV": 4.74}, "fit": "2 cells of CdSe(10-10) on 2 of La₂O₂Te(101), with [1-210] along [010], in 56.4 Å² and 98 atoms; the film is strained by −2.8% and −5.0% in the plane and +4.4% along its normal", "values": {"valence_offset_eV": -0.93, "conduction_offset_eV": -2.09, "work_of_separation_J_per_m2": 0.81, "shortest_distance_across_A": 2.21, "interface_dipole_eV": 2.27, "alignment": "staggered (type II), with the lower conduction edge in CdSe and the higher valence edge in La₂O₂Te"}, "standard_errors": {}, "definitions": {"valence_offset_eV": "The film's valence edge less the substrate's.", "conduction_offset_eV": "The film's conduction edge less the substrate's.", "work_of_separation_J_per_m2": "The energy to part the interface into two relaxed slabs, with the film still strained.", "shortest_distance_across_A": "The shortest distance between an atom of the substrate and one of the film.", "interface_dipole_eV": "How far joining raises the film's levels against the substrate's, from where a common vacuum level puts them."}, "search": ["the learned potential PET-MAD, with D3's dispersion, relaxed 32 placings, and has a work of separation of 0.78 J/m² for this one", "La₂O₂Te ends, before relaxing and in one cell of its face, in La, O at 0.4 Å, Te at 1.3 Å, O at 2.3 Å", "CdSe ends, before relaxing and in one cell of its face, in CdSe, CdSe at 1.2 Å"], "other_endings": [], "bonding": "shortest distance across 2.21 Å (Cd–O, the film's atom first); contacts within 1.17 times their covalent radii and 0.7 Å of both atoms' shortest: Cd–O 3.5 per nm² at 2.21–2.22 Å, Se–La 7.1 per nm² at 3.11–3.57 Å, Cd–La 1.8 per nm² at 3.81 Å", "structure": {"cell_A": [[4.113, 0.0, 0.0], [0.0, 13.702, 0.0], [0.0, 0.0, 56.0]], "symbols": "La O Te O La La O Te O La La O Te O La La O Te O La La O Te O La La O Te O La La O Te O La La O Te O La La O Te O La La O Te O La Cd Se Cd Se Cd Se Cd Se Cd Se Cd Se Cd Se Cd Se Cd Se Cd Se Cd Se Cd Se Cd Se Cd Se Cd Se Cd Se Cd Se Cd Se Cd Se Cd Se Cd Se Cd Se Cd Se Cd Se", "substrate_atoms": 50, "positions_from_the_learned_potential_A": [[4.11, 0.4, 7.43], [2.06, 1.4, 7.56], [0.0, 4.81, 8.49], [0.0, 1.13, 9.53], [2.06, 2.3, 9.78], [2.06, 6.24, 11.16], [2.06, 0.58, 11.46], [0.0, 3.7, 12.44], [2.06, 6.82, 13.42], [2.06, 1.11, 13.78], [2.06, 5.06, 15.02], [0.0, 6.2, 15.38], [0.0, 2.47, 16.36], [2.06, 5.59, 17.34], [0.0, 6.73, 17.7], [2.06, 3.83, 18.94], [0.0, 4.97, 19.3], [0.0, 1.23, 20.28], [2.1, 4.32, 21.27], [0.04, 5.53, 21.59], [2.17, 2.65, 22.97], [0.11, 3.81, 23.28], [0.06, 0.09, 24.01], [2.27, 3.41, 25.36], [0.22, 4.62, 25.45], [2.06, 7.26, 7.43], [4.11, 8.26, 7.56], [2.06, 11.66, 8.49], [2.06, 7.98, 9.53], [0.0, 9.15, 9.78], [4.11, 13.09, 11.16], [4.11, 7.43, 11.46], [2.06, 10.55, 12.44], [0.0, 13.67, 13.42], [0.0, 7.96, 13.78], [4.11, 11.91, 15.02], [2.06, 13.05, 15.38], [2.06, 9.32, 16.36], [0.0, 12.44, 17.34], [2.06, 13.58, 17.7], [4.11, 10.68, 18.94], [2.06, 11.82, 19.3], [2.06, 8.09, 20.28], [4.07, 11.17, 21.27], [2.02, 12.37, 21.59], [4.0, 9.51, 22.97], [1.95, 10.66, 23.28], [1.99, 6.95, 24.02], [3.91, 10.27, 25.36], [1.84, 11.48, 25.45], [3.11, 12.16, 47.61], [3.11, 9.86, 48.57], [1.05, 9.29, 47.07], [1.05, 6.63, 46.78], [1.05, 12.62, 44.29], [1.05, 10.02, 44.48], [3.1, 9.28, 43.02], [3.11, 6.66, 42.96], [3.1, 12.7, 40.45], [3.1, 10.08, 40.51], [1.05, 9.28, 39.11], [1.05, 6.66, 39.05], [1.05, 12.7, 36.54], [1.05, 10.08, 36.6], [3.1, 9.28, 35.2], [3.11, 6.66, 35.13], [3.1, 12.7, 32.63], [3.1, 10.08, 32.69], [1.05, 9.38, 31.2], [1.05, 6.75, 31.33], [1.16, 12.64, 28.97], [1.52, 10.01, 28.62], [3.68, 8.97, 27.17], [3.01, 6.5, 27.48], [3.11, 5.31, 47.61], [3.11, 3.0, 48.57], [1.05, 2.43, 47.07], [1.05, 13.48, 46.78], [1.05, 5.77, 44.29], [1.05, 3.17, 44.48], [3.1, 2.43, 43.02], [3.11, 13.51, 42.96], [3.1, 5.85, 40.45], [3.1, 3.23, 40.51], [1.05, 2.43, 39.11], [1.05, 13.51, 39.05], [1.05, 5.85, 36.54], [1.05, 3.23, 36.6], [3.1, 2.43, 35.2], [3.11, 13.51, 35.13], [3.1, 5.85, 32.63], [3.1, 3.23, 32.69], [1.05, 2.54, 31.2], [1.05, 13.6, 31.33], [0.94, 5.79, 28.97], [0.56, 3.15, 28.62], [2.51, 2.11, 27.17], [3.2, 13.35, 27.48]], "relaxed_positions_A": [[4.11, 0.4, 7.43], [2.06, 1.4, 7.56], [0.0, 4.81, 8.49], [0.0, 1.13, 9.53], [2.06, 2.3, 9.78], [2.06, 6.24, 11.16], [2.06, 0.58, 11.46], [0.0, 3.7, 12.44], [2.06, 6.82, 13.42], [2.06, 1.11, 13.78], [2.06, 5.06, 15.02], [0.0, 6.2, 15.38], [0.0, 2.47, 16.36], [2.06, 5.59, 17.34], [0.0, 6.73, 17.7], [2.06, 3.83, 18.94], [0.0, 4.97, 19.3], [0.0, 1.23, 20.28], [2.1, 4.32, 21.3], [0.04, 5.52, 21.59], [2.16, 2.64, 22.98], [0.1, 3.8, 23.31], [0.04, 0.08, 24.06], [2.25, 3.4, 25.43], [0.19, 4.61, 25.46], [2.06, 7.26, 7.43], [4.11, 8.26, 7.56], [2.06, 11.66, 8.49], [2.06, 7.98, 9.53], [0.0, 9.15, 9.78], [4.11, 13.09, 11.16], [4.11, 7.43, 11.46], [2.06, 10.55, 12.44], [0.0, 13.67, 13.42], [0.0, 7.96, 13.78], [4.11, 11.91, 15.02], [2.06, 13.05, 15.38], [2.06, 9.32, 16.36], [0.0, 12.44, 17.34], [2.06, 13.58, 17.7], [4.11, 10.68, 18.94], [2.06, 11.82, 19.3], [2.06, 8.09, 20.28], [4.07, 11.17, 21.3], [2.02, 12.37, 21.59], [4.01, 9.49, 22.98], [1.96, 10.65, 23.32], [2.02, 6.93, 24.06], [3.92, 10.26, 25.43], [1.87, 11.47, 25.46], [3.1, 12.11, 47.67], [3.1, 9.8, 48.63], [1.05, 9.24, 47.13], [1.04, 6.58, 46.84], [1.04, 12.57, 44.34], [1.04, 9.97, 44.54], [3.1, 9.23, 43.08], [3.1, 6.61, 43.02], [3.1, 12.65, 40.51], [3.1, 10.03, 40.57], [1.04, 9.23, 39.17], [1.04, 6.61, 39.1], [1.04, 12.65, 36.6], [1.04, 10.03, 36.66], [3.1, 9.23, 35.25], [3.1, 6.61, 35.19], [3.1, 12.65, 32.68], [3.1, 10.03, 32.75], [1.05, 9.33, 31.24], [1.04, 6.7, 31.4], [1.11, 12.61, 29.01], [1.52, 9.99, 28.69], [3.68, 8.97, 27.22], [3.04, 6.5, 27.58], [3.1, 5.26, 47.67], [3.1, 2.95, 48.63], [1.05, 2.38, 47.13], [1.04, 13.43, 46.84], [1.04, 5.72, 44.34], [1.04, 3.12, 44.54], [3.1, 2.38, 43.08], [3.1, 13.46, 43.02], [3.1, 5.8, 40.51], [3.1, 3.18, 40.57], [1.04, 2.38, 39.17], [1.04, 13.46, 39.1], [1.04, 5.8, 36.6], [1.04, 3.18, 36.66], [3.1, 2.38, 35.25], [3.1, 13.46, 35.19], [3.1, 5.8, 32.68], [3.1, 3.18, 32.75], [1.04, 2.48, 31.24], [1.04, 13.56, 31.4], [0.97, 5.75, 29.01], [0.55, 3.14, 28.69], [2.5, 2.12, 27.22], [3.15, 13.35, 27.58]], "largest_force_eV_per_A": 0.057}, "run_times": ["structure search with the learned potential PET-MAD and D3 (98 atoms): 103 s on 16 vCPUs (AMD EPYC).", "r²SCAN+rVV10 potentials and edges of a bulk crystal in our DFT code, 2 runs (4 to 5 atoms): 6 s each on 16 vCPUs (AMD EPYC).", "HSE06 band edges of a bulk crystal in our DFT code, 2 runs (4 to 5 atoms): 17 to 26 s each on 16 vCPUs (Intel Xeon).", "r²SCAN+rVV10 relaxation of a slab in our DFT code, 3 runs (48 to 98 atoms): 69 to 754 s each on 16 vCPUs (Intel Xeon).", "r²SCAN+rVV10 single point of a slab in our DFT code, 3 runs (48 to 98 atoms): 36 to 149 s each on 16 vCPUs (Intel Xeon)."]}